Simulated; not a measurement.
{"formula": "La2V3Ge4", "space_group": "P2_1/c", "property": "orbital make-up of the electronic states", "method": {"name": "r²SCAN, with Löwdin's projections of the states", "program": "our DFT code", "known_error": "In our tests on 61 crystals, our DFT code and VASP agreed within 0.05 eV on a centre and 1 point on a share nine times in ten, but another choice of orbitals often changes a share by 10 to 60% of itself, and typically moves a centre by 0.1 eV, or by 0.3 for an early metal's d and 0.7 for a metal's p."}, "notes": ["Our DFT code projects the states on free atoms' orbitals, made orthogonal by Löwdin's method, and our own script averages over energy, so counts and shares are approximate.", "A shell's centre is the mean energy of the middle 80% of its filled states, over all its element's atoms, and its marks are the means around their 10% and 90% points. Its count includes its share of the bonds, so a formally empty shell has one too.", "Energies are from the Fermi level, and states are counted down to −12 eV, or −17 for La 5d, V 3d, Ge 4s and Ge 4p. A shell may have gaps between its marks, so its centre is a mean and needn't be a level. Weight in a distant band can pull a mark far out, and the centre too.", "Densities of states are of both spins, and are converged to about 5%, except beside narrow peaks and in dips. Those at the Fermi level are averaged over about 0.1 eV, so beside a steep edge they take in its tail.", "The rest of the states lies in shells that aren't named, such as most elements' outer s, or in no orbital, as between the atoms. Most metals' empty p shells aren't projected on, so their neighbours' counts and shares take in part of that weight.", "The d shell of La is wide enough to take in part of the neighbours' states, so its weight in the filled states and at the Fermi level can be too high.", "The f shell of La is empty in the free atom, so its count is mixed in from other states, and its weight in the filled states and at the Fermi level depends much on the projection.", "The remaining notes are on the crystal's structure and ground state.", "r²SCAN can give a metal moments that are too large, or that the real one lacks, and can choose the wrong order.", "r²SCAN's large moments on V made several metals' volumes over 5% too large in our tests."], "values": {"filled_shells": {"La 5d": {"electrons_per_atom": 2.4, "centre_eV": -2.73, "lower_mark_eV": -8.3, "upper_mark_eV": -0.6}, "La 4f": {"electrons_per_atom": 0.2, "centre_eV": -1.59, "lower_mark_eV": -5.0, "upper_mark_eV": -0.3}, "V 3d": {"electrons_per_atom": 3.8, "centre_eV": -1.44, "lower_mark_eV": -3.5, "upper_mark_eV": -0.4}, "Ge 4s": {"electrons_per_atom": 1.4, "centre_eV": -8.55, "lower_mark_eV": -9.8, "upper_mark_eV": -6.1}, "Ge 4p": {"electrons_per_atom": 3.0, "centre_eV": -2.58, "lower_mark_eV": -5.5, "upper_mark_eV": -1.0}}, "states_at_the_fermi_level_per_eV_per_atom": 0.55, "mean_states_per_eV_per_atom_in_ranges_from_the_fermi_level": {"−1.5 to 0 eV": 0.82, "−0.3 to 0 eV": 0.51, "0 to 0.3 eV": 0.49, "0 to 1.5 eV": 0.69}, "shares_at_the_fermi_level_percent": {"V 3d": 56, "Ge 4p": 17, "La 5d": 17, "La 4f": 3, "Ge 4s": 1, "the rest": 5}, "states_at_the_fermi_level_per_eV_per_atom_of_its_element": {"La 5d": 0.43, "La 4f": 0.081, "V 3d": 0.93, "Ge 4s": 0.015, "Ge 4p": 0.22}}, "structure": {"cell": {"a": 7.257, "b": 7.231, "c": 7.165, "beta": 109.61}, "sites": [["La", "4e", 0.3145, 0.1673, 0.4441], ["V", "2a", 0, 0, 0], ["V", "4e", 0.2384, 0.6544, 0.2444], ["Ge", "4e", -0.0088, 0.1405, 0.6325], ["Ge", "4e", 0.3969, 0.5559, 0.6241]], "relaxed_in": "r²SCAN", "starting_structure": "a guess, made by putting other elements into a known structure and scaling its cell"}, "ground_state": {"method": "r²SCAN", "program": "our DFT code", "energy_above_hull_meV_per_atom": 104, "magnetic_order": "antiferromagnetic"}, "notes_on_the_results": {"notes": ["Within 1.5 eV of the Fermi level the density of states, per eV and atom and averaged over about 0.1 eV, is highest (1.26) at −0.95 eV. It stays above half of that from −2.78 to −0.68 eV, which reaches beyond those 1.5 eV. Within 1.5 eV of the Fermi level it is lowest (0.43) at +0.25 eV."]}, "run_times": {"this_property": ["Our DFT code, r²SCAN single point with density of states (36 atoms, 75 k-points, 450-point k-mesh for the density of states, spin-polarised): 5.5 min on 16 vCPUs (AMD EPYC)."]}}